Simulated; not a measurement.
{"material": "P-31m InSiTe₃(0001) on R-3m Bi₂Se₃(0001)", "family": "junctions of semiconductors and insulators", "design": {"substrate": "Bi2Se3", "film": "InSiTe3", "fit": 1}, "method": "One abrupt interface between two stoichiometric slabs in vacuum, at 0 K, with the film strained to the substrate. Indices are on the axes of each space group's standard setting. Each crystal was relaxed beforehand in r²SCAN+rVV10 in VASP. The learned potential PET-MAD ranked its faces and endings, and with D3 chose the arrangement, and but for magnetic metals and some other magnets set the film's thinning and inner displacements and each slab's far face, which DFT holds as they are. r²SCAN+rVV10 in our DFT code (PAW, 480 eV, dipole correction) relaxed up to 6 Å on each side of the interface, and the same atoms of each slab alone, for up to three pairs of endings. The values are those of the pair with the highest work of separation less the cost of its two cuts, which is the potential's less what the bare slabs gain in DFT. Band edges are those of the unstrained bulk crystals in HSE06, plus any spin–orbit shift, lined up by the atoms' potentials in each slab's middle, and followed to the interface along any field there. The spin–orbit shifts of Bi₂Se₃ and InSiTe₃ are HSE06's own, on that build. They're how far the whole zone's edges move, against the mean potential, when the coupling is turned on.", "check_against_measurements": {"summary": "The valence offsets were compared with published measurements on 103 pairs, whatever face was measured, and the conduction offsets on 40, many of them derived from measured gaps. They were 0.91 and 0.93 eV off (root mean square). Half of the valence offsets were within 0.38 eV, but 19 missed by over 1 eV, and the worst by 3.9 eV. Sorted afterwards, those with a face that is said to be made neutral by a partly filled plane, or with a warning of a field, did no better than predicting no change, and those with a gap of over 6 eV were about 1.2 eV off. The work and the dipole are unchecked. About a fifth of the library was added after this comparison: most of its magnets, ordered alloys and semimetals, every crystal of over 24 atoms, and those with Pr, Nd or a noble gas.", "properties": {"valence offset": {"bar": "missed, with a mean error in a change of 0.92 eV, against a bar of 0.35 and 1.76 for predicting no change", "least_change_taken_as_resolved": "0.95 eV"}, "conduction offset": {"bar": "missed, with a mean error in a change of 0.70 eV, against a bar of 0.35 and 1.42 for predicting no change", "least_change_taken_as_resolved": "0.95 eV"}}}, "known_limit": "Our DFT code often warns that a k-mesh, which is shifted off Γ, lacks the crystal's symmetry. For 107 bulk crystals with that warning, the HSE06 gaps were within 0.1 eV of VASP's. Its effect on the slabs is untested.", "warnings": ["Nothing tests how far the two crystals would react in time, or whether this interface could be grown. Other faces, endings or oxygen contents can give very different values."], "caution": "Some of these results are doubtful; see the notes after them.", "substrate": {"formula": "Bi2Se3", "space_group": "R-3m", "lattice_lengths_A": [4.148, 4.148, 29.205], "face": "(0001)", "cells_in_the_ending": 1, "outer_planes_before_relaxing": "Se, Bi at 1.6 Å", "on_the_relaxed_bare_face": "each element's outermost atom lies at a depth of 0.0 Å for Se and 1.5 Å for Bi", "hse06_gap_eV": null, "r2scan_rvv10_gap_without_spin_orbit_coupling_eV": 0.57, "spin_orbit_coupling_included": true, "bare_ionisation_energy_eV": null, "bare_electron_affinity_eV": null}, "film": {"formula": "InSiTe3", "space_group": "P-31m", "lattice_lengths_A": [7.08, 7.08, 7.206], "face": "(0001)", "cells_in_the_ending": 1, "outer_planes_before_relaxing": "Te₃, Si at 0.7 Å, In₂ at 1.9 Å", "on_the_relaxed_bare_face": "each element's outermost atom lies at a depth of 0.0 Å for Te, 0.7 Å for Si and 1.9 Å for In", "note": "The lattice lengths are the unstrained crystal's, and the bare levels the strained film's.", "hse06_gap_eV": 0.79, "r2scan_rvv10_gap_without_spin_orbit_coupling_eV": 0.67, "spin_orbit_coupling_included": true, "bare_ionisation_energy_eV": 5.46, "bare_electron_affinity_eV": 4.66}, "fit": "1 cell of InSiTe₃(0001) on 3 of Bi₂Se₃(0001), with [2-1-10] along [10-10], in 44.7 Å² and 85 atoms; the film is strained by +1.5% and +1.5% in the plane and −1.0% along its normal", "values": {"valence_offset_eV": null, "conduction_offset_eV": null, "work_of_separation_J_per_m2": 0.29, "shortest_distance_across_A": 3.82, "interface_dipole_eV": -0.11, "alignment": null}, "standard_errors": {}, "definitions": {"valence_offset_eV": "The film's valence edge less the substrate's.", "conduction_offset_eV": "The film's conduction edge less the substrate's.", "work_of_separation_J_per_m2": "The energy to part the interface into two relaxed slabs, with the film still strained.", "shortest_distance_across_A": "The shortest distance between an atom of the substrate and one of the film.", "interface_dipole_eV": "How far joining raises the film's levels against the substrate's, from where a common vacuum level puts them."}, "search": ["the learned potential PET-MAD, with D3's dispersion, relaxed 32 placings, and has a work of separation of 0.33 J/m² for this one", "Bi₂Se₃ ends, before relaxing and in one cell of its face, in Se, Bi at 1.6 Å", "InSiTe₃ ends, before relaxing and in one cell of its face, in Te₃, Si at 0.7 Å, In₂ at 1.9 Å"], "other_endings": [], "bonding": "shortest distance across 3.82 Å (Te–Se, the film's atom first); contacts within 1.17 times their covalent radii and 0.7 Å of both atoms' shortest: none", "structure": {"cell_A": [[0.0, 7.184, 0.0], [-6.221, -3.592, 0.0], [0.0, 0.0, 69.12]], "symbols": "Se Bi Se Bi Se Se Bi Se Bi Se Se Bi Se Bi Se Se Bi Se Bi Se Se Bi Se Bi Se Se Bi Se Bi Se Se Bi Se Bi Se Se Bi Se Bi Se Se Bi Se Bi Se Te Te Te Si In In Si Te Te Te Te Te Te Si In In Si Te Te Te Te Te Te Si In In Si Te Te Te Te Te Te Si In In Si Te Te Te", "substrate_atoms": 45, "positions_from_the_learned_potential_A": [[-2.07, 3.6, 7.38], [-2.07, 1.2, 8.92], [-4.14, 2.4, 10.85], [-4.15, 0.0, 12.77], [-2.07, 1.2, 14.33], [-4.15, 2.39, 17.08], [-4.15, 0.0, 18.64], [-2.07, 1.2, 20.57], [-4.15, 2.39, 22.51], [-4.15, 0.0, 24.07], [-2.07, 1.2, 26.81], [-4.15, 2.39, 28.37], [-4.15, -0.0, 30.28], [-2.08, 1.19, 32.22], [-4.16, 2.39, 33.76], [-4.14, 0.01, 7.38], [-4.14, -2.39, 8.92], [-6.22, -1.19, 10.85], [-0.0, 0.0, 12.77], [-4.15, -2.39, 14.33], [-0.0, 2.39, 17.08], [-0.0, 0.0, 18.64], [-4.15, -2.39, 20.57], [-0.0, 2.39, 22.51], [-6.22, -3.59, 24.07], [-4.15, -2.39, 26.81], [-0.0, 2.39, 28.37], [-0.0, 7.18, 30.28], [-4.16, 4.78, 32.22], [-0.01, 2.39, 33.76], [-6.21, -3.59, 7.38], [-6.22, 1.2, 8.92], [-2.07, -1.19, 10.85], [-2.07, 3.59, 12.77], [-6.22, 1.2, 14.33], [-2.07, -1.2, 17.08], [-2.07, 3.59, 18.64], [-0.0, 4.79, 20.57], [-2.07, -1.2, 22.51], [-2.07, 3.59, 24.07], [-0.0, 4.79, 26.81], [-2.07, -1.2, 28.37], [-2.08, 3.59, 30.28], [-0.01, 4.78, 32.21], [-2.08, 5.98, 33.76], [-6.22, -1.2, 61.74], [-4.13, 2.42, 61.74], [-2.1, -1.17, 61.74], [-0.0, 4.81, 61.02], [-4.15, -2.38, 59.87], [-2.07, 1.22, 59.88], [-0.0, 4.81, 58.72], [-0.0, 0.04, 58.01], [-2.1, 3.6, 58.01], [-4.13, 0.01, 58.01], [-6.22, -1.2, 54.62], [-4.13, 2.43, 54.62], [-2.1, -1.16, 54.62], [-0.0, 4.81, 53.9], [-4.15, -2.38, 52.74], [-2.07, 1.22, 52.75], [-0.0, 4.81, 51.59], [-0.0, 0.04, 50.87], [-2.1, 3.6, 50.87], [-4.13, 0.01, 50.87], [-6.22, -1.2, 47.49], [-4.13, 2.43, 47.49], [-2.1, -1.16, 47.49], [-0.0, 4.81, 46.77], [-4.15, -2.38, 45.61], [-2.07, 1.22, 45.61], [-0.0, 4.81, 44.45], [-0.0, 0.04, 43.73], [-2.1, 3.6, 43.73], [-4.13, 0.01, 43.73], [-0.0, 2.39, 40.47], [-4.14, 2.42, 40.47], [-2.1, -1.17, 40.47], [-0.01, 4.81, 39.75], [-4.16, -2.38, 38.61], [-2.08, 1.22, 38.61], [-0.01, 4.8, 37.45], [-0.01, 0.04, 36.75], [-2.11, 3.59, 36.75], [-4.13, 0.0, 36.75]], "relaxed_positions_A": [[-2.07, 3.6, 7.38], [-2.07, 1.2, 8.92], [-4.14, 2.4, 10.85], [-4.15, 0.0, 12.77], [-2.07, 1.2, 14.33], [-4.15, 2.39, 17.08], [-4.15, 0.0, 18.64], [-2.07, 1.2, 20.57], [-4.15, 2.39, 22.51], [-4.15, 0.0, 24.07], [-2.07, 1.2, 26.81], [-4.15, 2.39, 28.37], [-4.15, -0.0, 30.3], [-2.08, 1.2, 32.22], [-4.16, 2.39, 33.77], [-4.14, 0.01, 7.38], [-4.14, -2.39, 8.92], [-6.22, -1.19, 10.85], [0.0, 0.0, 12.77], [-4.15, -2.39, 14.33], [0.0, 2.39, 17.08], [0.0, 0.0, 18.64], [-4.15, -2.39, 20.57], [0.0, 2.39, 22.51], [-6.22, -3.59, 24.07], [-4.15, -2.39, 26.81], [0.0, 2.39, 28.37], [-0.0, 7.19, 30.3], [-4.15, 4.79, 32.22], [-0.0, 2.4, 33.77], [-6.21, -3.59, 7.38], [-6.22, 1.2, 8.92], [-2.07, -1.19, 10.85], [-2.07, 3.59, 12.77], [-6.22, 1.2, 14.33], [-2.07, -1.2, 17.08], [-2.07, 3.59, 18.64], [0.0, 4.79, 20.57], [-2.07, -1.2, 22.51], [-2.07, 3.59, 24.07], [0.0, 4.79, 26.81], [-2.07, -1.2, 28.37], [-2.08, 3.59, 30.3], [-0.0, 4.79, 32.21], [-2.07, 5.98, 33.77], [-6.22, -1.21, 61.88], [-4.14, 2.42, 61.88], [-2.1, -1.17, 61.88], [-0.01, 4.8, 61.17], [-4.15, -2.38, 60.01], [-2.07, 1.21, 60.02], [-0.0, 4.8, 58.87], [-0.01, 0.04, 58.15], [-2.1, 3.6, 58.15], [-4.13, 0.01, 58.15], [-6.22, -1.2, 54.77], [-4.13, 2.43, 54.77], [-2.1, -1.17, 54.77], [-0.01, 4.81, 54.05], [-4.15, -2.38, 52.89], [-2.08, 1.21, 52.89], [-0.0, 4.8, 51.73], [-0.01, 0.04, 51.01], [-2.1, 3.6, 51.01], [-4.13, 0.01, 51.01], [-6.22, -1.2, 47.63], [-4.13, 2.43, 47.63], [-2.1, -1.17, 47.63], [-0.01, 4.81, 46.91], [-4.15, -2.38, 45.75], [-2.08, 1.21, 45.76], [-0.0, 4.8, 44.6], [-0.01, 0.04, 43.88], [-2.1, 3.6, 43.88], [-4.13, 0.01, 43.88], [-0.01, 2.39, 40.51], [-4.13, 2.42, 40.51], [-2.1, -1.17, 40.51], [-0.01, 4.8, 39.79], [-4.16, -2.38, 38.64], [-2.08, 1.21, 38.64], [-0.01, 4.8, 37.47], [-0.01, 0.04, 36.77], [-2.11, 3.59, 36.77], [-4.13, -0.0, 36.77]], "largest_force_eV_per_A": 0.019}, "notes_on_the_results": {"warnings": ["Over the whole zone, and with spin–orbit coupling, HSE06 leaves Bi₂Se₃ next to no gap, so it has no band edges to line up.", "The comparison with measurements had no search of the whole zone, and took every spin–orbit shift from r²SCAN, so it doesn't test how the edges of InSiTe₃ are found here."], "why_null": "Values of hse06_gap_eV, bare_ionisation_energy_eV, bare_electron_affinity_eV, valence_offset_eV, conduction_offset_eV and alignment that aren't known to be sound are left out."}, "run_times": ["structure search with the learned potential PET-MAD and D3 (85 atoms): 155 s on 16 vCPUs (AMD EPYC).", "r²SCAN+rVV10 potentials and edges of a bulk crystal in our DFT code, 2 runs (5 to 10 atoms): 5 to 10 s each on 16 vCPUs (AMD EPYC, Intel Xeon).", "HSE06 band edges of a bulk crystal in our DFT code, 2 runs (5 to 10 atoms): 9 to 15 s each on 16 vCPUs (AMD EPYC).", "r²SCAN+rVV10 relaxation of a slab in our DFT code, 3 runs (40 to 85 atoms): 84 to 277 s each on 16 vCPUs (AMD EPYC).", "r²SCAN+rVV10 single point of a slab in our DFT code, 3 runs (40 to 85 atoms): 40 to 161 s each on 16 vCPUs (AMD EPYC, Intel Xeon).", "HSE06 band edges of Bi₂Se₃, at listed points and over the zone, in our DFT code (5 atoms): 15 s on 16 vCPUs (AMD EPYC).", "HSE06 band edges of Bi₂Se₃ over the zone, without and with spin–orbit coupling, each started from r²SCAN, in our DFT code (5 atoms): 351 s on 16 vCPUs (Intel Xeon).", "HSE06 band edges of InSiTe₃, at listed points and over the zone, in our DFT code (10 atoms): 36 s on 16 vCPUs (Intel Xeon).", "HSE06 band edges of InSiTe₃ over the zone, without and with spin–orbit coupling, each started from r²SCAN, in our DFT code (10 atoms): 193 s on 16 vCPUs (Intel Xeon)."]}